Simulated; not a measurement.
{"formula": "YPdPtSi2", "space_group": "P4/nmm", "property": "electric field gradients and quadrupole couplings", "method": {"name": "r²SCAN", "program": "dft", "known_error": "These runs use's own PAW data, which differ from the ground state's."}, "notes": ["The gradients are for atoms at rest. Vzz is the tensor's principal value of largest size. A site's number counts its element's sites in the structure's order.", "Spin–orbit coupling is left out, which can move the gradients at and beside Pt. In our tests it moved some heavy elements' by next to nothing, and Bi's in Bi₂Se₃ by over half.", "We haven't compared a gradient at Pt with measurement, so the known error doesn't cover it."], "caution": "Some of these results are doubtful; see the notes after them.", "values": {"sites": {"Y": {"Vzz_1e21_V_per_m2": 2.87, "asymmetry": 0.0}, "Pd": {"Vzz_1e21_V_per_m2": null}, "Pt": {"Vzz_1e21_V_per_m2": 2.59, "asymmetry": 0.0, "Vzz_axis": "along c (towards a neighbouring Si)"}, "Si1": {"Vzz_1e21_V_per_m2": -2.3, "asymmetry": 0.0}, "Si2": {"Vzz_1e21_V_per_m2": -0.16, "asymmetry": 0.0}}}, "structure": {"origin_choice": 2, "cell": {"a": 4.169, "c": 9.868}, "sites": [["Y", "2c", 0.25, 0.25, 0.2525], ["Pd", "2a", 0.75, 0.25, 0], ["Pt", "2c", 0.25, 0.25, 0.6239], ["Si", "2b", 0.75, 0.25, 0.5], ["Si", "2c", 0.25, 0.25, 0.8666]], "relaxed_in": "r²SCAN", "starting_structure": "a guess, made by putting other elements into another crystal's structure, and relaxing or resizing it with learned potentials"}, "ground_state": {"method": "r²SCAN", "program": "dft", "energy_above_hull_meV_per_atom": 0, "magnetic_order": "none"}, "notes_on_the_results": {"notes": ["In 10²¹ V/m², Vzz comes out as −0.18 (asymmetry 0.00) at Pd. That isn't given as a value, since it changes much with the k-points.", "At Pt, a coarser mesh of k-points changes the gradient by 7%.", "By Löwdin's projections in the DFT code, Pt's d orbitals hold 8.92 electrons, and dxy + dx²−y² − (dxz + dyz)/2 − dz² is −0.04, with z along the axis of Vzz. These counts move charge from anions to cations, so they compare only between sites with like neighbours, and to about 0.03 electron. A positive imbalance makes Vzz more positive, but uneven p orbitals, which aren't counted, often outweigh it.", "The gradient at Pt is what is left of large parts that cancel.", "At Y, Si1 and Si2, a coarser mesh of k-points may change the gradient by up to a quarter, or by 0.04 × 10²¹ V/m² where it is small."]}, "run_times": {"this_property": ["r²SCAN single point with electric field gradients (10 atoms, 2,352 k-points): 67 s on 4 vCPUs (Intel Xeon).", "r²SCAN single point with electric field gradients on a coarser k-mesh as a check (10 atoms, 1,152 k-points): 71 s on 4 vCPUs (Intel Xeon).", "r²SCAN single point (10 atoms, 576 k-points): 23 s on 4 vCPUs (AMD EPYC).", "Together these used 11 vCPU-minutes."]}}